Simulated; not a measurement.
{"formula": "Ag3In2(AsO4)3", "space_group": "C2/c", "property": "Bader charges", "method": {"name": "r²SCAN, with Bader's analysis of the density", "program": "our DFT code", "known_error": "In our tests on over 100 crystals, our DFT code's and VASP's mean charges of an element differed by 0.01 e in the median, and by about 0.3 e at most, in perchlorates, where our DFT code's match a calculation with all the electrons."}, "notes": ["Sites are numbered by element in the order of the structure's list, and are given only where an element's atoms differ by 0.05 e or more.", "A Bader charge is not an oxidation state: in a salt it's usually smaller, and in an alloy it also counts how the atoms share the space.", "Our own script averages the atoms' charges, and gives any maximum of the density on a bond between two like atoms of a non-metal or metalloid to those atoms.", "The remaining notes are on the crystal's structure and ground state.", "r²SCAN puts Cu's and Ag's filled d levels too high, so such a compound's gap is typically 0.8 to 1.5 eV too narrow, and can close."], "values": {"mean_charges_e": {"Ag": 0.73, "In": 2.06, "As": 2.81, "O": -1.23}, "charges_of_unlike_sites_e": {"O1": -1.23, "O2": -1.23, "O3": -1.19, "O4": -1.24, "O5": -1.23, "O6": -1.28}, "mean_basin_volumes_Å3": {"Ag": 18.6, "In": 11.8, "As": 7.7, "O": 13.8}}, "structure": {"cell": {"a": 12.744, "b": 13.295, "c": 6.879, "beta": 113.31}, "sites": [["Ag", "4a", 0, 0, 0], ["Ag", "4e", 0, 0.2197, 0.25], ["Ag", "4e", 0, 0.481, 0.25], ["In", "8f", 0.2219, 0.3437, 0.1425], ["As", "4e", 0, 0.7748, 0.25], ["As", "8f", 0.2398, 0.397, 0.6342], ["O", "8f", 0.0483, 0.2997, 0.9674], ["O", "8f", 0.0986, 0.1457, 0.727], ["O", "8f", 0.1262, 0.0743, 0.3237], ["O", "8f", 0.1605, 0.4969, 0.1187], ["O", "8f", 0.1712, 0.335, 0.4029], ["O", "8f", 0.2343, 0.3224, 0.833]], "relaxed_in": "r²SCAN", "starting_structure": "a guess, made by putting other elements into another crystal's structure, and relaxing or resizing it with learned potentials"}, "ground_state": {"method": "r²SCAN", "program": "our DFT code", "energy_above_hull_meV_per_atom": 0, "magnetic_order": "none"}, "run_times": {"this_property": ["Our DFT code, r²SCAN single point with Bader charges (40 atoms, 90 k-points): 34 s on 16 vCPUs (AMD EPYC)."]}}